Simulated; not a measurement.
{"material": "Pnnm PtGe₂(110) on F-43m InP(110)", "family": "metals on semiconductors and insulators", "design": {"substrate": "InP", "film": "PtGe2", "fit": 1}, "method": "One abrupt interface between two stoichiometric slabs in vacuum, at 0 K, with the film strained to the substrate. Indices are on the axes of each space group's standard setting. Each crystal was relaxed beforehand in r²SCAN+rVV10 in VASP. The learned potential PET-MAD ranked its faces and endings, and with D3 chose the arrangement, and but for magnetic metals and some other magnets set the film's thinning and inner displacements and each slab's far face, which DFT holds as they are. r²SCAN+rVV10 in our DFT code (PAW, 480 eV, dipole correction) relaxed up to 6 Å on each side of the interface, and the same atoms of each slab alone, for up to three pairs of endings. The values are those of the pair with the highest work of separation less the cost of its two cuts, which is the potential's. Band edges are those of the unstrained bulk crystals in HSE06, plus any spin–orbit shift from r²SCAN in VASP, lined up by the atoms' potentials in each slab's middle, and followed to the interface along any field there.", "check_against_measurements": {"summary": "The barriers were compared with published measurements on 249 pairs, whatever face was measured and with a pair's two barriers related by its measured gap, and were 0.45 eV off for electrons and 0.53 for holes (root mean square), with the largest misses on wide gaps. Their differences between two substrates under one metal beat predicting none, though for electrons only narrowly without the gaps of over 5 eV, but those between two metals on one substrate didn't: they were 0.44 eV off against 0.38, though 70% of those measured at 0.2 eV or more had the right sign. The works were compared with those of 62 pairs, mostly from liquid drops on ceramics or glass and then raised by 28% (the median by which the solid metals' calculated surface energies exceed their liquids' measured surface tensions), and were 0.76 J/m² too high on average, most of all on nitrides, SiC and diamond, and their differences were worse than predicting none (1.04 against 0.54 J/m²). The dipole is unchecked. Where two metals' barriers were calculated to differ by 0.65 eV or more, the measured difference was typically a third of that, so a ranking of metals is the calculation's, and may not hold in real contacts. The 25 electron barriers that were calculated at 0.6 eV or less, with 1.5 eV or more for holes, were 0.5 eV too low on average. About a fifth of the library was added after this comparison: most of its magnets, ordered alloys and semimetals, every crystal of over 24 atoms, and those with Pr, Nd or a noble gas. Eleven electron barriers with those metals, seven of them Cr's, were then 0.77 eV off, or 0.43 without Cr on BN, which was 2.2 eV too low. Three more were stopped unfinished.", "properties": {"electron barrier": {"bar": "missed, with an error in a change of substrate of 0.63 eV, against a bar of 0.40 and 1.31 for predicting no change", "least_change_taken_as_resolved": "0.65 eV"}, "hole barrier": {"bar": "missed, with an error in a change of substrate of 0.80 eV, against a bar of 0.40 and 1.71 for predicting no change", "least_change_taken_as_resolved": "0.8 eV"}}, "failed": {"a barrier's change between two metals on one substrate": "an error of 0.44 eV, against a bar of 0.40 and 0.38 for predicting no change", "work of separation": "an error in a change of 1.04 J/m², against a bar of 0.45 and 0.54 for predicting no change"}}, "known_limit": "Against measurements of liquid metals on crystals with a gap, this method's works of separation did worse than predicting no change. They are those of ideal, clean faces, and can be many times the measured ones, above all on diamond, SiC and nitrides. Our DFT code often warns that a k-mesh, which is shifted off Γ, lacks the crystal's symmetry. For 107 bulk crystals with that warning, the HSE06 gaps were within 0.1 eV of VASP's. Its effect on the slabs is untested.", "warnings": ["Nothing tests whether the two crystals would react, or whether this interface could be grown. Other faces, endings or oxygen contents can give very different values."], "caution": "Some of these results are doubtful; see the notes after them.", "substrate": {"formula": "InP", "space_group": "F-43m", "lattice_lengths_A": [5.886, 5.886, 5.886], "face": "(110)", "cells_in_the_ending": 1, "outer_planes_before_relaxing": "InP, InP at 2.1 Å", "hse06_gap_eV": 1.38, "r2scan_rvv10_gap_without_spin_orbit_coupling_eV": 1.06, "spin_orbit_coupling_included": true, "bare_ionisation_energy_eV": 5.61, "bare_electron_affinity_eV": 4.23}, "film": {"formula": "PtGe2", "space_group": "Pnnm", "lattice_lengths_A": [5.759, 6.216, 2.939], "face": "(110)", "cells_in_the_ending": 1, "outer_planes_before_relaxing": "Ge, Ge at 1.1 Å, Pt₂ at 1.9 Å, Ge at 2.8 Å", "note": "The lattice lengths are the unstrained crystal's, and the bare levels the strained film's.", "bare_work_function_eV": 4.48}, "fit": "2 cells of PtGe₂(110) on 2 of InP(110), with [001] along [001], in 49.0 Å² and 80 atoms; the film is strained by +0.1% and −1.8% in the plane and +0.7% along its normal", "values": {"electron_barrier_eV": 0.39, "hole_barrier_eV": 0.99, "work_of_separation_J_per_m2": 0.87, "shortest_distance_across_A": 2.32, "interface_dipole_eV": -0.14}, "standard_errors": {}, "definitions": {"electron_barrier_eV": "The substrate's conduction edge less the Fermi level.", "hole_barrier_eV": "The Fermi level less the substrate's valence edge.", "work_of_separation_J_per_m2": "The energy to part the interface into two relaxed slabs, with the film still strained.", "shortest_distance_across_A": "The shortest distance between an atom of the substrate and one of the film.", "interface_dipole_eV": "How far joining raises the film's levels against the substrate's, from where a common vacuum level puts them."}, "search": ["the learned potential PET-MAD, with D3's dispersion, relaxed 32 placings, and has a work of separation of 0.98 J/m² for this one", "InP ends, before relaxing and in one cell of its face, in InP, InP at 2.1 Å", "PtGe₂ ends, before relaxing and in one cell of its face, in Ge, Ge at 1.1 Å, Pt₂ at 1.9 Å, Ge at 2.8 Å"], "other_endings": [], "bonding": "shortest distance across 2.32 Å (Ge–P, the film's atom first); contacts within 1.17 times their covalent radii and 0.7 Å of both atoms' shortest: Ge–P 4.1 per nm² at 2.32–2.47 Å, Pt–In 4.1 per nm² at 2.88–2.90 Å, Ge–In 4.1 per nm² at 2.99–3.06 Å", "structure": {"cell_A": [[0.0, 5.886, 0.0], [-8.324, 0.0, 0.0], [0.0, 0.0, 48.0]], "symbols": "In P In P In P In P In P In P In P In P In P In P In P In P In P In P In P In P In P In P In P In P In P In P Ge Ge Pt Pt Ge Ge Ge Ge Pt Pt Ge Ge Ge Ge Pt Pt Ge Ge Ge Ge Pt Pt Ge Ge Ge Ge Pt Pt Ge Ge Ge Ge Pt Pt Ge Ge", "substrate_atoms": 44, "positions_from_the_learned_potential_A": [[-4.16, 5.47, 7.67], [-2.08, 4.23, 7.01], [-2.08, 2.93, 9.23], [-4.16, 1.47, 9.33], [-4.16, 5.87, 11.42], [-2.08, 4.38, 11.36], [-2.08, 2.94, 13.47], [-4.16, 1.47, 13.47], [-4.16, 0.0, 15.55], [-2.08, 4.41, 15.55], [-2.08, 2.94, 17.63], [-4.16, 1.47, 17.63], [-4.16, 0.0, 19.71], [-2.08, 4.41, 19.71], [-2.08, 2.94, 21.79], [-4.16, 1.47, 21.79], [-4.17, 0.03, 23.89], [-2.09, 4.46, 23.83], [-2.07, 3.0, 25.89], [-4.11, 1.49, 26.0], [-4.1, 5.79, 28.02], [-1.98, 4.33, 28.06], [-0.0, 5.47, 7.67], [-6.24, 4.23, 7.01], [-6.24, 2.93, 9.23], [-8.32, 1.47, 9.33], [-8.32, 5.87, 11.42], [-6.24, 4.38, 11.36], [-6.24, 2.94, 13.47], [0.0, 1.47, 13.47], [0.0, 0.0, 15.55], [-6.24, 4.41, 15.55], [-6.24, 2.94, 17.63], [0.0, 1.47, 17.63], [0.0, 0.0, 19.71], [-6.24, 4.41, 19.71], [-6.24, 2.94, 21.79], [0.0, 1.47, 21.79], [-8.31, 5.87, 23.86], [-6.23, 4.4, 23.87], [-6.27, 2.83, 25.9], [-0.07, 1.47, 25.94], [-0.06, 0.28, 28.19], [-6.35, 4.64, 27.63], [-3.36, 4.33, 40.99], [-7.44, 5.8, 40.26], [-1.02, 4.32, 39.57], [-5.1, 5.8, 39.57], [-2.8, 5.8, 38.59], [-5.78, 4.32, 37.63], [-8.22, 4.33, 37.31], [-2.91, 5.8, 36.14], [-4.75, 4.33, 35.34], [-0.59, 5.8, 35.34], [-6.6, 5.8, 34.53], [-1.28, 4.32, 33.39], [-3.74, 4.39, 33.04], [-6.73, 0.04, 32.06], [-0.0, 4.25, 31.25], [-4.48, 5.82, 30.94], [-2.04, 5.68, 30.66], [-6.14, 4.11, 29.86], [-3.36, 1.38, 40.99], [-7.44, 2.85, 40.26], [-1.02, 1.38, 39.57], [-5.1, 2.86, 39.57], [-2.8, 2.85, 38.59], [-5.78, 1.38, 37.63], [-8.22, 1.38, 37.31], [-2.91, 2.86, 36.14], [-4.75, 1.39, 35.34], [-0.59, 2.86, 35.34], [-6.6, 2.85, 34.61], [-1.24, 1.4, 33.3], [-3.71, 1.34, 33.03], [-6.69, 2.68, 32.18], [-0.23, 1.39, 30.78], [-4.36, 2.86, 31.2], [-2.07, 3.01, 30.12], [-6.0, 1.5, 29.6]], "relaxed_positions_A": [[-4.16, 5.47, 7.67], [-2.08, 4.23, 7.01], [-2.08, 2.93, 9.23], [-4.16, 1.47, 9.33], [-4.16, 5.87, 11.42], [-2.08, 4.38, 11.36], [-2.08, 2.94, 13.47], [-4.16, 1.47, 13.47], [-4.16, 0.0, 15.55], [-2.08, 4.41, 15.55], [-2.08, 2.94, 17.63], [-4.16, 1.47, 17.63], [-4.16, 0.0, 19.71], [-2.08, 4.41, 19.71], [-2.08, 2.94, 21.79], [-4.16, 1.47, 21.79], [-4.17, 0.04, 23.92], [-2.09, 4.47, 23.82], [-2.05, 2.99, 25.85], [-4.1, 1.5, 26.05], [-4.0, 5.77, 28.07], [-1.91, 4.29, 28.04], [-0.0, 5.47, 7.67], [-6.24, 4.23, 7.01], [-6.24, 2.93, 9.23], [-8.32, 1.47, 9.33], [-8.32, 5.87, 11.42], [-6.24, 4.38, 11.36], [-6.24, 2.94, 13.47], [0.0, 1.47, 13.47], [0.0, 0.0, 15.55], [-6.24, 4.41, 15.55], [-6.24, 2.94, 17.63], [0.0, 1.47, 17.63], [0.0, 0.0, 19.71], [-6.24, 4.41, 19.71], [-6.24, 2.94, 21.79], [0.0, 1.47, 21.79], [-8.29, 5.86, 23.87], [-6.21, 4.4, 23.87], [-6.26, 2.85, 25.92], [-0.04, 1.47, 25.94], [-0.06, 0.3, 28.22], [-6.29, 4.71, 27.62], [-3.38, 4.31, 41.02], [-7.46, 5.78, 40.29], [-1.04, 4.31, 39.6], [-5.12, 5.78, 39.59], [-2.82, 5.78, 38.62], [-5.8, 4.31, 37.66], [-8.24, 4.31, 37.34], [-2.93, 5.78, 36.17], [-4.77, 4.31, 35.37], [-0.61, 5.78, 35.37], [-6.62, 5.79, 34.54], [-1.29, 4.3, 33.42], [-3.76, 4.38, 33.07], [-6.75, -0.03, 32.07], [-0.06, 4.22, 31.26], [-4.51, 5.81, 30.92], [-2.07, 5.68, 30.6], [-6.2, 4.12, 29.86], [-3.38, 1.37, 41.02], [-7.46, 2.84, 40.29], [-1.04, 1.37, 39.6], [-5.12, 2.84, 39.59], [-2.82, 2.84, 38.62], [-5.8, 1.37, 37.66], [-8.24, 1.37, 37.34], [-2.93, 2.84, 36.17], [-4.77, 1.37, 35.37], [-0.61, 2.84, 35.37], [-6.63, 2.83, 34.63], [-1.27, 1.37, 33.36], [-3.73, 1.34, 33.04], [-6.71, 2.71, 32.21], [-0.22, 1.36, 30.9], [-4.39, 2.87, 31.21], [-2.1, 3.0, 30.13], [-6.06, 1.53, 29.64]], "largest_force_eV_per_A": 0.041}, "notes_on_the_results": {"warnings": ["The joined cell has rearranged, moving an atom of Ge in PtGe₂ by 1.3 Å, and another search could end elsewhere."]}, "run_times": ["structure search with the learned potential PET-MAD and D3 (80 atoms): 130 s on 16 vCPUs (AMD EPYC).", "r²SCAN+rVV10 potentials and edges of a bulk crystal in our DFT code (2 atoms): 13 s on 16 vCPUs (Intel Xeon).", "HSE06 band edges of a bulk crystal in our DFT code (2 atoms): 19 s on 16 vCPUs (Intel Xeon).", "r²SCAN+rVV10 relaxation of a slab in our DFT code, 3 runs (36 to 80 atoms): 43 to 309 s each on 16 vCPUs (Intel Xeon).", "r²SCAN+rVV10 single point of a slab in our DFT code, 3 runs (36 to 80 atoms): 26 to 265 s each on 16 vCPUs (AMD EPYC, Intel Xeon)."]}